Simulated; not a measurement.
{"property": "nucleation of a metal on a surface: a small cluster, flat against heaped", "metal": "Ni", "atoms": 5, "substrate": "monolayer WSe₂", "series": ["Ni clusters on monolayer WSe₂, by the number of atoms", "Clusters of 5 atoms on monolayer WSe₂, by the metal", "Clusters of 5 Ni atoms, by the substrate"], "slab": "It's one free-standing layer. Its cell has 48 atoms.", "method": "Plane-wave PAW DFT, with a dipole correction, a 2×2 k-mesh and 0.03 eV of Gaussian smearing, from which the energies are extrapolated to none. r²SCAN+rVV10 (cutoff 510 eV) chose the structures. PBEsol (420 eV) and rev-vdW-DF2 (420 eV) relaxed those again wherever they give a value, with no wider search. Each of these has its own lattice constant. In the DFT code each final energy had a search for lower electronic states with collinear spins, which doesn't try every magnetic order. There is no spin–orbit, zero-point or thermal term, and no vibrations were calculated. The free atom is in each method's lowest state, which needn't be the real atom's.", "search": "The learned potentials PET-MAD-S v1.6.0 and PET-OMat-S v1.0.0 (with D3) and a third one relaxed 490 random, grown and altered starts, and any that split or came within 4.3 Å of its periodic image was dropped. r²SCAN+rVV10 at 450 eV on a 1×1 k-mesh shifted off Γ began to relax 22 of their low structures, and went on with 8, of which 5 had the full settings. A potential also chose some of the relaxations' steps, but every structure here ends on DFT's own forces (at most 0.06 eV/Å, or 0.08 in the other relaxed methods).", "definitions": "A cluster is heaped if an atom sits on top of others, or stands over 1.2 Å above one and clearly further from the slab, so an upright one counts. Any other is called flat, and can be tilted, puckered or even three-dimensional. Either may be a saddle. One under which a bond of the slab has parted counts apart, as reacted. Reactions, alloying and defects weren't searched for. But for their difference, the energies are of the lower of flat and heaped, and a positive binding is a gain.", "known_errors": "This method missed our own marks against measurements. In r²SCAN+rVV10, dimers' binding on metals had a median error of 47% (0.09 eV; always guessing the measured median gives 34%), too strong in 6 of 14, with the right sign in 10 of 11 changes over 0.1 eV. Lone atoms' binding, nearly all on metals, had a median error of 26% (0.53 eV; always guessing the measured median gives 15%), too strong in 21 of 26, with the right sign in 48 of 62 changes over 0.1 eV. Whether the flat cluster of six is the lower gave the observed wetting in 50 of 59 pairs, and wrongly said 'wets' in 9 and 'does not wet' in 0, while guessing that metals alone are wetted gets 50. No nitride, silica or passivated face was among these. A search of twice the effort from another seed, on 25 random pairs of this sort, ended over 0.1 eV lower for 8 of 129 structures and as much higher for 1 (by at most 1.2 eV, or 11% of that one's binding against free atoms). It found 6 forms that the first hadn't, and missed 3. With a denser mesh (and a metal one layer thicker) or a wider sheet, the binding per atom of 12 clusters of four against free atoms moved by at most 0.09 eV (2%). Heaped less flat moved by at most 0.11 eV (10% of its mean size), but for one case whose new search missed the lowest heap, by 2.0 eV.", "doubts": ["Some of these results are doubtful; see the notes after them."], "note": "Its flat form's atoms differ in height by 1.3 Å, so that form isn't a level layer.", "energies_eV": {"heaped less flat, for the whole cluster (positive if flat is lower)": {"r²SCAN+rVV10": -0.9, "PBEsol": -0.69, "rev-vdW-DF2": -0.82}, "binding per atom, against lone adatoms": {"r²SCAN+rVV10": 0.24, "PBEsol": 0.12, "rev-vdW-DF2": 0.22}, "binding of the last atom, against a lone adatom": {"r²SCAN+rVV10": 0.58, "PBEsol": 0.16, "rev-vdW-DF2": 0.46}, "energy per atom over the bulk metal": {"r²SCAN+rVV10": 2.01, "PBEsol": 1.95, "rev-vdW-DF2": 1.87}, "binding per atom, against free atoms": {"r²SCAN+rVV10": 2.83, "PBEsol": 3.51, "rev-vdW-DF2": 3.01}, "binding against two clusters, of 3 and 2 atoms": {"r²SCAN+rVV10": 0.71, "PBEsol": 0.39, "rev-vdW-DF2": 0.73}}, "agreement_on_the_sign": {"heaped less flat, for the whole cluster (positive if flat is lower)": "all 3 methods agree", "binding per atom, against lone adatoms": "all 3 methods agree"}, "reacted_over_the_lowest_intact_in_r²SCAN+rVV10_eV": -3.24, "structures_in_r²SCAN+rVV10": {"surface_cell_ang": [[13.2, 0.0], [6.6, 11.43]], "flat": {"shape": "three-dimensional", "raised_atoms": 0, "distances_between_neighbours_ang": [2.28, 2.31, 2.34, 2.43, 2.44, 2.57], "each_atom's_nearest_in_the_slab_ang": ["Se 2.23, Se 2.26, Se 2.26", "Se 2.18, Se 2.22, Se 2.27", "Se 2.31, Se 2.61", "Se 2.38", "Se 2.31, Se 2.37"], "heights_over_the_clean_slab's_highest_atom_but_H_ang": [1.05, 1.01, 1.84, 2.28, 1.66], "largest_move_of_a_slab_atom_but_H_ang": 0.14, "bader_charge_e": 0.61, "atoms'_Hirshfeld_moments_muB": [0.0, 0.0, 0.5, 1.2, 0.4], "moment_of_the_cell_muB": 2.0, "highest_filled_and_lowest_empty_level_on_the_mesh_from_the_vacuum_eV": [-4.42, -3.93], "binding_within_the_cluster_lifted_off_and_frozen_eV": 8.75, "binding_of_that_frozen_cluster_to_the_slab_eV": 4.52, "distance_to_its_periodic_image_ang": 8.8, "atoms_from_its_middle_ang": ["Ni 2.48 0.78 -0.52", "Ni -2.35 -1.95 -0.56", "Ni 0.72 -0.70 0.27", "Ni 0.51 1.53 0.72", "Ni -1.37 0.34 0.09"], "nearest_slab_atoms_ang": ["Se -0.63 -1.07 -1.57", "Se -4.14 -1.06 -1.52", "Se 2.55 -1.22 -1.51", "Se 0.84 1.88 -1.62", "Se 4.26 1.80 -1.49", "Se -2.39 -4.01 -1.51", "Se -2.42 1.73 -1.52", "W -2.41 -2.05 -3.23", "W 2.56 0.80 -3.20"]}, "heaped": {"shape": "three-dimensional", "raised_atoms": 1, "distances_between_neighbours_ang": [2.22, 2.27, 2.33, 2.35, 2.37, 2.4, 2.4, 2.42], "each_atom's_nearest_in_the_slab_ang": ["Se 2.51, Se 2.51", "Se 2.56", "Se 2.25, Se 2.28, Se 2.28", "Se 2.23, Se 2.24, Se 2.24", "Se 3.56"], "heights_over_the_clean_slab's_highest_atom_but_H_ang": [1.91, 2.59, 1.12, 1.05, 3.35], "largest_move_of_a_slab_atom_but_H_ang": 0.15, "bader_charge_e": 0.49, "atoms'_Hirshfeld_moments_muB": [0.4, 0.8, 0.1, 0.0, 1.0], "moment_of_the_cell_muB": 2.0, "highest_filled_and_lowest_empty_level_on_the_mesh_from_the_vacuum_eV": [-3.98, -3.64], "binding_within_the_cluster_lifted_off_and_frozen_eV": 10.14, "binding_of_that_frozen_cluster_to_the_slab_eV": 4.03, "distance_to_its_periodic_image_ang": 9.8, "atoms_from_its_middle_ang": ["Ni 0.31 -1.23 -0.10", "Ni 0.31 1.04 0.58", "Ni -1.37 0.29 -0.88", "Ni 1.98 0.29 -0.95", "Ni -1.22 -0.37 1.35"], "nearest_slab_atoms_ang": ["Se 3.71 1.30 -1.94", "Se 1.94 -1.72 -1.93", "Se 0.31 1.39 -1.96", "Se -3.09 1.30 -1.93", "Se -1.32 -1.73 -1.94", "W 1.98 0.29 -3.63", "W -1.37 0.28 -3.60"]}, "reacted": {"shape": "three-dimensional", "distances_between_neighbours_ang": [2.32, 2.32, 2.38, 2.38, 2.53, 2.53, 2.91], "each_atom's_nearest_in_the_slab_ang": ["Se 2.39, W 2.51, W 2.63, W 2.64", "Se 2.39, W 2.51, W 2.63, W 2.65", "Se 2.25, Se 2.28, Se 2.31", "Se 2.21, Se 2.21", "Se 2.25, Se 2.28, Se 2.31"], "heights_over_the_clean_slab's_highest_atom_but_H_ang": [-0.01, -0.01, 1.03, 1.93, 1.03], "slab_bonds_parted": {"Se–W": 6}, "largest_move_of_a_slab_atom_but_H_ang": 2.33, "bader_charge_e": 0.71, "atoms'_Hirshfeld_moments_muB": [0.6, -0.6, 0.6, 0.0, -0.6], "moment_of_the_cell_muB": 0.0, "highest_filled_and_lowest_empty_level_on_the_mesh_from_the_vacuum_eV": [-5.33, -4.72], "distance_to_its_periodic_image_ang": 9.7, "atoms_from_its_middle_ang": ["Ni -1.56 -0.78 -0.81", "Ni -0.11 1.74 -0.81", "Ni 0.07 -2.06 0.24", "Ni -0.21 0.12 1.14", "Ni 1.82 0.97 0.24"], "nearest_slab_atoms_ang": ["Se -1.72 -1.46 1.48", "Se 0.40 2.22 1.48", "Se 0.24 -4.04 -0.87", "Se 3.62 1.81 -0.87", "Se 1.93 -1.12 -0.75", "W -1.36 0.78 -2.76", "W -2.99 -2.03 -2.63", "W 0.26 3.60 -2.63", "W 0.11 -1.97 -2.47", "W 1.76 0.89 -2.47", "Se -2.87 1.66 -0.94", "Se -4.60 -1.11 -0.93", "Se -1.34 4.53 -0.93"]}}, "lone_adatom": {"binding_against_the_free_atom_eV": {"r²SCAN+rVV10": 2.59, "PBEsol": 3.39, "rev-vdW-DF2": 2.79}, "in_r²SCAN+rVV10": {"each_atom's_nearest_in_the_slab_ang": ["Se 2.21, Se 2.21, Se 2.21"], "heights_over_the_clean_slab's_highest_atom_but_H_ang": [0.94], "largest_move_of_a_slab_atom_but_H_ang": 0.13, "bader_charge_e": 0.22, "atoms'_Hirshfeld_moments_muB": [0.0], "moment_of_the_cell_muB": 0.0, "highest_filled_and_lowest_empty_level_on_the_mesh_from_the_vacuum_eV": [-5.07, -3.35]}}, "free_atom's_unpaired_electrons": {"r²SCAN+rVV10": 2.0, "PBEsol": 2.0, "rev-vdW-DF2": 2.0, "HSE06+D3(BJ)": 2.0}, "bulk_metal_cohesive_energy_eV": {"r²SCAN+rVV10": 4.85, "PBEsol": 5.46, "rev-vdW-DF2": 4.88}, "clean_slab_in_r²SCAN+rVV10": {"band_edges_from_the_vacuum_on_a_3x3_mesh_through_Gamma_eV": [-5.35, -3.64]}, "other_runs": "Those of the lone adatom, the clean slab and the other references are in this pair's record of two atoms, and each smaller cluster's in its own.", "notes_on_the_results": {"doubts": ["With 3, 4 and 5 Ni a reacted structure lies lower in r²SCAN+rVV10, so the intact ones that the energies use are only metastable.", "The program questioned the state or energy of the free atom in rev-vdW-DF2 (unfinished_search)."]}, "run_times": ["relaxations with a learned potential, and not DFT, 5 runs (53 atoms): 1 to 12 s each on one shared H100.", "search for a cluster's structures on the learned potential PET-MAD-S v1.6.0 (53 atoms): 331 s on 8 vCPUs (AMD EPYC).", "search for a cluster's structures on the learned potential PET-OMat-S v1.0.0 (53 atoms): 288 s on 8 vCPUs (AMD EPYC).", "r²SCAN+rVV10 points of a first look at a cluster, in the DFT code, 7 runs (53 atoms): 160 to 522 s each on 8 vCPUs (AMD EPYC).", "r²SCAN+rVV10 points of a first look at a cluster (first steps chosen on PET-OMat-S v1.0.0, corrected to them), in the DFT code, 8 runs (53 atoms): 189 to 530 s each on 8 vCPUs (AMD EPYC).", "r²SCAN+rVV10 points of a first look at a cluster (first steps chosen on PET-MAD-S v1.6.0, corrected to them), in the DFT code, 7 runs (53 atoms): 157 to 282 s each on 8 vCPUs (AMD EPYC).", "r²SCAN+rVV10 points that relax a cluster (first steps chosen on PET-OMat-S v1.0.0, corrected to them), in the DFT code, 5 runs (53 atoms): 92 to 460 s each on 8 vCPUs (AMD EPYC).", "r²SCAN+rVV10 points that relax a cluster, in the DFT code, 3 runs (53 atoms): 186 to 390 s each on 8 vCPUs (AMD EPYC).", "r²SCAN+rVV10 points that relax a cluster, with the search for lower states (first steps chosen on PET-OMat-S v1.0.0, corrected to them), in the DFT code, 4 runs (53 atoms): 588 to 1,692 s each on 16 vCPUs (AMD EPYC).", "r²SCAN+rVV10 points that relax a cluster, with the search for lower states, in the DFT code (53 atoms): 948 s on 16 vCPUs (AMD EPYC).", "PBEsol points that relax a cluster, with the search for lower states (first steps chosen on PET-OMat-S v1.0.0, corrected to them), in the DFT code (53 atoms): 210 s on 16 vCPUs (AMD EPYC).", "rev-vdW-DF2 points that relax a cluster, with the search for lower states (first steps chosen on PET-OMat-S v1.0.0, corrected to them), in the DFT code (53 atoms): 282 s on 16 vCPUs (AMD EPYC).", "r²SCAN+rVV10 single points of a cluster lifted off its slab, with the search for lower states, in the DFT code, 2 runs (5 atoms): 386 to 513 s each on 8 vCPUs (AMD EPYC).", "PBEsol points that relax a cluster, with the search for lower states, in the DFT code (53 atoms): 370 s on 16 vCPUs (AMD EPYC).", "rev-vdW-DF2 points that relax a cluster, with the search for lower states, in the DFT code (53 atoms): 485 s on 16 vCPUs (AMD EPYC)."]}